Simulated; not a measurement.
{"title": "Diffusion of Ag through orthorhombic MoN, as an interstitial", "series": ["Ag in conducting nitrides, between the sites", "Guests in orthorhombic MoN, between the sites"], "method": "Plane-wave PAW DFT in our DFT code, in a neutral periodic cell of the ideal crystal, of fixed size, at 0 K, with no zero-point energy or spin–orbit coupling. The learned potential PET-OMat-S 1.0 proposed starting structures, and gives none of the values. r²SCAN relaxed them with quicker settings: a 2×2×2 k-mesh, a smearing of 0.2 eV, coarser grids, larger cores for a host's late metals, and plane waves that fade out around 390 eV. r²SCAN's energies are single points at those structures, on a 7×7×6 mesh (interpolated from a coarser one) with that cutoff at 510 eV and a search for lower electronic and magnetic states, and are extrapolated from a smearing of 0.1 eV to none. PBEsol, RPBE and optB86b-vdW gave single points on the coarse mesh, with spin only where r²SCAN has moments and with those structures stretched to each one's own lattice, and take r²SCAN's correction for the mesh. HSE06 did likewise at r²SCAN's lattice, for r²SCAN's lowest form and highest saddle alone, though a hybrid on so coarse a mesh is unreliable in a conductor.", "search": "The potential found 32 forms and tried 131 paths between them. r²SCAN then made 27 relaxations, screened the saddles that could matter by single points, and made 28 climbing-image elastic bands, from bent starts. No saddle's vibrations were calculated. The search lets the guest push out a host atom that stays near, but adds no other defect to the ideal crystal. This is diffusion through the perfect lattice, while in a real film grain boundaries are often much faster.", "definitions": "The migration barrier is the highest saddle of the lowest path found on which the guest can travel without end, over the defect's lowest form. The highest saddle over the guest's own element is the solution energy plus the barrier. The guest comes from face-centred cubic Ag. A relaxation volume is by how much the defect would swell the crystal at a fixed shape (which the bulk modulus also assumes), and directions are on the conventional cell's three axes.", "known_errors": "Interstitials' barriers in compounds haven't been checked against measurements. In tests, a final mesh 1.6 times as dense moved 9 barriers by 0.01 eV on average (0.4% of their size, and 0.03 eV at most), and 21 vacancies' formation energies by 0.03 eV on average (1.4% of their size, and 0.13 eV at most). Cells of twice the size moved 14 barriers by 0.09 eV on average (3.0% of their size, and 0.39 eV at most), and 12 vacancies' formation energies by 0.07 eV on average (2.3% of their size, and 0.29 eV at most). VASP in our DFT code's place moved 7 barriers by 0.01 eV on average (0.3% of their size, and 0.02 eV at most), and 4 vacancies' formation energies by 0.01 eV on average (0.3% of their size, and 0.02 eV at most). The search can miss a lower path or form. Of 53 routes that a test searched again, twice as hard and with other potentials, 4 ended with a saddle or a resting form over 0.1 eV lower, and 2 with one that much higher, by up to 23% of the barrier. ", "doubts": ["Some of these results are doubtful; see the notes after them."], "host": {"name": "orthorhombic MoN", "structure": "MnP type, a distortion of the NiAs stacking, as a model of the hexagonal δ phase, which is unstable at 0 K in r²SCAN", "space_group": "Pnma (62)", "r²SCAN lattice constants, Å": [5.619, 2.854, 5.016], "r²SCAN bulk modulus, GPa": 355, "supercell": "96 sites, at least 10.24 Å from their images", "formation energy, eV per atom": {"r²SCAN": -0.51, "PBEsol": -0.61, "RPBE": -0.22, "optB86b-vdW": -0.59}, "r²SCAN mean Bader charges, e": {"Mo": 1.48, "N": -1.48}, "r²SCAN chemical potentials, in eV from the pure elements'": {"Mo-rich": {"Mo": 0.0, "N": -1.03}, "N-rich": {"Mo": -1.03, "N": 0.0}}}, "values": {"migration barrier, eV": {"r²SCAN": 2.55, "PBEsol": 3.05, "RPBE": 2.66, "optB86b-vdW": 2.87, "HSE06": 2.54}, "solution energy, eV": {"r²SCAN": 10.07, "PBEsol": 9.41, "RPBE": 9.17, "optB86b-vdW": 9.38}, "highest saddle over the guest's own element, eV": {"r²SCAN": 12.62, "PBEsol": 12.46, "RPBE": 11.83, "optB86b-vdW": 12.25}, "directions": "That barrier is for travel along [0 1 0] or any equivalent.", "migration barrier within the (0 0 1) plane or any equivalent, eV": {"r²SCAN": 2.9, "PBEsol": 3.75, "RPBE": 3.2, "optB86b-vdW": 3.48}, "migration barrier in all three dimensions, eV": {"r²SCAN": 2.95, "PBEsol": 3.66, "RPBE": 2.97, "optB86b-vdW": 3.31}, "with the guest never resting on a host atom's site": {"lowest such form over the lowest of all, eV": {"r²SCAN": 1.79, "PBEsol": 2.05, "RPBE": 2.01, "optB86b-vdW": 2.0}, "migration barrier from that form, eV": {"r²SCAN": 1.11, "PBEsol": 1.7, "RPBE": 1.19, "optB86b-vdW": 1.48}}, "agreement": "r²SCAN, PBEsol, RPBE and optB86b-vdW put the migration barrier from 2.55 to 3.05 eV, a spread of 20% of r²SCAN's value."}, "rates": {"about": "Each is log₁₀ of a rate in s⁻¹, as ν exp(−E/kT) with that functional's energy. ν is 3.2 THz, the frequency in a sine-shaped well of the limiting hop's r²SCAN height, length and mass. That leaves out the entropy and the number of equivalent hops, which can add two or more decades, and an error of 0.1 eV is 0.75 decades at 400 °C.", "one interstitial's passages over the highest saddle": {"100 °C": {"r²SCAN": -22.0, "PBEsol": -28.7, "RPBE": -23.4, "optB86b-vdW": -26.3}, "400 °C": {"r²SCAN": -6.6, "PBEsol": -10.3, "RPBE": -7.4, "optB86b-vdW": -9.0}, "800 °C": {"r²SCAN": 0.5, "PBEsol": -1.8, "RPBE": 0.0, "optB86b-vdW": -1.0}}}, "the lowest form, in r²SCAN": {"form": "The guest is on a site of N, 0.07 Å from its centre. Empty or shared site: N (3.4 Å from the guest). An atom of N (2.7 Å from the guest) lies off the sites, 1.35 Å from an atom of N. An atom of N (3.8 Å from the guest) lies off the sites, 1.35 Å from an atom of N.", "guest's nearest atoms' distances, Å": {"Mo": [2.43, 2.45, 2.45, 2.46, 2.46, 2.46], "N": [2.66, 2.8, 2.87, 2.88, 2.9, 2.92, 3.0, 3.14]}, "guest's Bader charge, e": -0.51, "guest's Bader volume, Å³": 14.5, "guest's moment, μB": 0.0, "relaxation volume, Å³": 23.9, "atoms around the guest (x y z from it, Å)": "Mo -1.48 0.06 1.92; Mo -1.47 -1.61 -1.10; Mo -1.50 1.58 -1.11; Mo 1.56 -1.68 -0.89; Mo 1.52 -0.24 1.92; Mo 1.46 1.61 -1.15; N 2.16 1.36 0.76; N -0.05 2.79 -0.04; N -0.06 -2.87 -0.02; N 0.11 1.38 2.52; N 0.01 -1.46 2.50; N 0.10 -1.45 -2.53; N 0.00 1.44 -2.64; N -2.70 1.42 0.76; N -2.71 -1.47 0.83; N 2.77 -0.02 -1.74; N 2.93 -1.41 0.77; N -2.85 -0.04 -1.76"}, "the highest saddle, in r²SCAN": {"on a hop in which": "an atom of Mo moves 2.97 Å", "guest's nearest atoms' distances, Å": {"N": [2.02, 2.03, 2.41, 2.42], "Mo": [2.33, 2.44]}, "guest's Bader charge, e": 0.39, "guest's Bader volume, Å³": 12.0, "guest's moment, μB": 0.0, "relaxation volume, Å³": 27.5, "atoms around the guest (x y z from it, Å)": "N -1.69 -1.11 -0.13; N 1.51 0.46 -1.28; Mo -0.11 1.19 2.00; N 1.43 -1.02 1.65; N -1.43 1.95 -0.16; Mo -0.11 -1.13 -2.16; Mo -0.09 -2.53 0.86; Mo -0.08 1.95 -1.98; Mo 2.75 0.36 0.52; N 1.21 -2.40 -0.94; N 1.70 1.91 1.44; Mo -2.91 0.50 0.54; N -1.51 0.44 -2.63; N -1.93 0.35 2.38; Mo 2.75 -1.09 -1.71; Mo -0.09 -1.16 3.23"}, "path": {"about": "Energies here are r²SCAN's with the quicker settings, over form A, which is the lowest with the final ones. These hops can be repeated without end, and each round advances the guest by 2.85 Å along [0 1 0] on average.", "forms": {"A": {"energy, eV": 0.0, "form": "The guest is on a site of N, 0.07 Å from its centre. Empty or shared site: N (3.4 Å from the guest). An atom of N (2.7 Å from the guest) lies off the sites, 1.35 Å from an atom of N. An atom of N (3.8 Å from the guest) lies off the sites, 1.35 Å from an atom of N."}, "B": {"energy, eV": 0.72, "form": "The guest is on a site of Mo, 0.53 Å from its centre. An atom of Mo (2.5 Å from the guest) lies off the sites, 1.91 Å from an atom of N."}, "C": {"energy, eV": 0.73, "form": "The guest is on a site of Mo, 0.58 Å from its centre. An atom of Mo (2.5 Å from the guest) lies off the sites, 1.9 Å from an atom of N."}, "D": {"energy, eV": 1.81, "form": "The guest lies off the sites, 1.49 Å from the nearest."}, "E": {"energy, eV": 1.81, "form": "The guest lies off the sites, 1.54 Å from the nearest."}}, "hops": [{"from": "B", "to": "C", "in which": "an atom of Mo moves 2.97 Å", "top, eV": 2.51}, {"from": "C", "to": "B", "in which": "an atom of Mo moves 2.97 Å", "top, eV": 2.51}, {"from": "B", "to": "D", "in which": "an atom of Mo moves 1.53 Å and the guest moves 1.45 Å", "top, eV": 2.28}, {"from": "D", "to": "E", "in which": "an atom of N moves 0.78 Å", "top, eV": 1.96}, {"from": "E", "to": "D", "in which": "an atom of N moves 0.78 Å", "top, eV": 1.96}, {"from": "D", "to": "B", "in which": "an atom of Mo moves 1.53 Å and the guest moves 1.45 Å", "top, eV": 2.28}]}, "notes_on_the_results": {"doubts": ["With the quicker settings the perfect supercell distorts by itself, and gains 0.07 eV. Its defects may distort it differently, so their energies are uncertain by about that much."]}, "run_times": ["r²SCAN relaxation of the perfect supercell, in our DFT code (96 atoms): 48 s on 16 vCPUs (AMD EPYC).", "r²SCAN single points at the full cutoff, on the fine mesh with a search for lower electronic states, and on the coarse mesh, in our DFT code, 12 runs (96 to 97 atoms): 537 to 3,673 s each on 16 vCPUs (AMD EPYC, Intel Xeon).", "single points in PBEsol, RPBE, optB86b-vdW, in our DFT code, 2 runs (96 to 97 atoms): 63 to 1,465 s each on 8 vCPUs (AMD EPYC).", "relaxations of a reference crystal or molecule in each functional, in our DFT code, 8 runs (1 to 8 atoms): 6 to 66 s each on 8 vCPUs (AMD EPYC).", "a search for forms and paths with the learned potential PET-OMat-S 1.0, which only proposes structures (97 atoms): 1,175 s on 8 vCPUs (Intel Xeon).", "a stretch of the search for the lowest path, which is many r²SCAN relaxations and elastic bands, in our DFT code, 5 runs (97 atoms): 1,818 to 2,980 s each on 16 vCPUs (AMD EPYC, Intel Xeon).", "single points in HSE06, in our DFT code (97 atoms): 42 s on one H100."]}